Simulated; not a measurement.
{"material": "amorphous Si₅₅Y₃₇Mg₈ oxide", "family": "silicate, aluminate and oxynitride glasses", "design": {"Al": 0, "Mg": 8, "Sr": 0, "La": 0, "Y": 37, "Sc": 0, "Ta": 0, "Ti": 0, "nitrogen": 0}, "nominal_atomic_percent": {"Si": 20.11, "Y": 13.53, "Mg": 2.92, "O": 63.44}, "method": "One small cell of this glass, which a learned potential quenched from the melt. r²SCAN in the DFT code relaxed the atoms without spin, in a cell whose volume the potential had set, and HSE06 was run on the result. A gap lies between a cell's highest filled and lowest empty levels at Γ, so tail and defect states count. The formation energy is from the elements' crystals and O₂ and N₂ molecules, with no correction. The quench is many orders of magnitude faster than any real melt's, and the glass has no hydrogen or pores, so a deposited film may be denser or lighter. This composition may crystallise or unmix when it is really melted.", "check_against_measurements": "None of these values has been checked against measurements.", "atoms_in_the_cell": {"Mg": 2, "O": 49, "Si": 16, "Y": 10}, "shows_crystalline_order": false, "formation_energy_ev_per_atom": -3.256, "r2scan_gap_ev": 4.763, "hse06_gap_ev": 5.845, "relaxation": {"converged": true, "steps": 5, "energy_change_ev": -0.088, "largest_force_left_ev_per_angstrom": 0.061}, "structure_from_the_learned_potential": {"cubic_cell_side_angstrom": 10.167, "positions_angstrom": {"Mg": [[6.398, 5.501, 3.213], [7.258, 7.967, 5.165]], "O": [[5.842, 2.317, 2.641], [7.764, 4.905, 4.621], [7.635, 4.106, 9.923], [2.193, 0.97, 4.546], [5.183, 8.265, 1.13], [5.742, 8.855, 6.133], [2.932, 6.773, 4.84], [1.666, 2.339, 2.503], [8.557, 6.829, 6.256], [9.846, 2.245, 4.31], [8.584, 9.252, 4.409], [9.309, 4.077, 6.632], [7.77, 6.786, 9.833], [9.464, 8.888, 10.126], [0.168, 0.148, 2.944], [7.729, 9.114, 7.955], [1.16, 2.082, 7.167], [4.446, 3.368, 0.601], [0.578, 5.592, 4.513], [1.141, 6.671, 6.83], [6.652, 1.718, 0.188], [8.847, 2.435, 1.563], [6.286, 7.437, 3.52], [4.804, 5.749, 6.218], [4.596, 4.8, 3.689], [1.87, 8.69, 0.963], [2.87, 4.093, 5.362], [4.221, 0.914, 1.052], [5.77, 5.544, 0.96], [4.706, 1.35, 5.26], [6.974, 9.66, 2.196], [0.632, 6.733, 10.028], [9.094, 2.087, 9.165], [7.076, 5.105, 7.32], [4.539, 9.433, 3.444], [4.813, 5.036, 8.723], [0.78, 4.587, 1.388], [6.158, 0.945, 7.51], [9.915, 7.821, 2.342], [7.328, 1.87, 5.446], [5.352, 9.003, 8.833], [1.836, 0.886, 9.419], [3.093, 5.665, 0.441], [0.18, 9.959, 7.461], [0.925, 8.329, 4.653], [5.364, 3.26, 6.844], [8.024, 5.363, 2.011], [1.404, 4.266, 9.132], [2.88, 9.945, 7.387]], "Si": [[9.931, 8.861, 3.61], [5.316, 2.055, 1.115], [6.187, 9.469, 7.548], [1.567, 0.612, 7.821], [1.305, 6.828, 5.216], [0.945, 1.423, 3.652], [5.671, 8.671, 2.624], [5.879, 1.867, 6.209], [8.046, 2.588, 0.124], [0.404, 8.11, 0.836], [8.217, 5.222, 6.151], [1.498, 5.367, 0.175], [4.51, 4.925, 0.138], [3.815, 5.376, 4.977], [5.521, 4.78, 7.308], [7.394, 5.512, 0.541]], "Y": [[3.535, 9.461, 10.071], [9.591, 7.901, 8.009], [9.115, 1.725, 6.914], [1.285, 4.276, 6.909], [9.606, 4.385, 3.165], [3.736, 2.559, 3.708], [3.586, 9.506, 5.314], [0.862, 2.446, 0.387], [7.815, 1.166, 3.339], [7.143, 8.816, 0.082]]}}, "structure_relaxed_by_dft": {"cubic_cell_side_angstrom": 10.167, "positions_angstrom": {"Mg": [[6.404, 5.518, 3.206], [7.258, 7.971, 5.162]], "O": [[5.835, 2.329, 2.633], [7.766, 4.885, 4.618], [7.64, 4.109, 9.923], [2.182, 0.975, 4.571], [5.208, 8.264, 1.123], [5.74, 8.876, 6.12], [2.918, 6.769, 4.827], [1.652, 2.327, 2.506], [8.562, 6.822, 6.239], [9.845, 2.223, 4.313], [8.581, 9.245, 4.406], [9.305, 4.083, 6.655], [7.775, 6.786, 9.825], [9.493, 8.899, 10.102], [0.191, 0.125, 2.943], [7.75, 9.13, 7.911], [1.158, 2.082, 7.176], [4.454, 3.373, 0.6], [0.563, 5.564, 4.548], [1.148, 6.666, 6.836], [6.654, 1.715, 0.192], [8.829, 2.463, 1.581], [6.29, 7.445, 3.52], [4.769, 5.746, 6.216], [4.607, 4.798, 3.698], [1.87, 8.701, 0.997], [2.85, 4.092, 5.342], [4.224, 0.922, 1.06], [5.776, 5.549, 0.96], [4.712, 1.358, 5.243], [6.962, 9.681, 2.217], [0.65, 6.732, 10.042], [9.091, 2.067, 9.195], [7.057, 5.115, 7.294], [4.519, 9.424, 3.424], [4.799, 5.035, 8.723], [0.798, 4.584, 1.403], [6.169, 0.95, 7.504], [9.889, 7.823, 2.332], [7.326, 1.878, 5.452], [5.382, 9.034, 8.84], [1.827, 0.868, 9.419], [3.102, 5.668, 0.454], [0.186, 9.971, 7.438], [0.896, 8.307, 4.665], [5.347, 3.263, 6.831], [8.03, 5.373, 2.008], [1.424, 4.271, 9.146], [2.87, 9.921, 7.376]], "Si": [[9.925, 8.85, 3.605], [5.318, 2.055, 1.108], [6.204, 9.474, 7.539], [1.581, 0.608, 7.82], [1.296, 6.815, 5.218], [0.944, 1.407, 3.651], [5.666, 8.672, 2.622], [5.877, 1.874, 6.208], [8.037, 2.592, 0.135], [0.412, 8.12, 0.841], [8.218, 5.218, 6.142], [1.505, 5.365, 0.191], [4.515, 4.928, 0.146], [3.796, 5.369, 4.965], [5.505, 4.79, 7.296], [7.395, 5.517, 0.535]], "Y": [[3.559, 9.443, 10.095], [9.603, 7.921, 7.987], [9.109, 1.698, 6.937], [1.28, 4.277, 6.917], [9.598, 4.375, 3.163], [3.73, 2.569, 3.712], [3.602, 9.494, 5.296], [0.865, 2.433, 0.373], [7.8, 1.164, 3.351], [7.157, 8.837, 0.08]]}}, "run_times": ["a learned potential's quench at 7 K/ps in LAMMPS, 4 melts to a run, 4 runs (399 to 400 atoms): 3,776 to 4,305 s each on 4 vCPUs (AMD EPYC).", "a learned potential's quench of 6 small cells in LAMMPS (77 atoms): 213 s on 4 vCPUs (AMD EPYC).", "r²SCAN relaxation, 6 runs (77 to 82 atoms): 33 to 130 s each on 16 vCPUs (AMD EPYC, Intel Xeon).", "r²SCAN single point, 6 runs (77 to 82 atoms): 8 to 10 s each on 16 vCPUs (AMD EPYC).", "HSE06 single point, 6 runs (77 to 82 atoms): 19 to 24 s each on 16 vCPUs (AMD EPYC)."]}